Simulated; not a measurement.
{"series": "Adsorption of BuNH2 on TiN(111)", "what_changes": "how the surface is ended", "about": "These values are gathered from the members' own records, and the series may have further members that aren't given here. A pair of members is compared in the methods that have both. The methods disagree on it if two put it in opposite orders, each by more than any stated margin, and it's otherwise too close to tell if one is within that margin. Signs are counted likewise. A percentage is null where the mean size is within the margin. Agreement between methods doesn't show that they're right.", "quantities": [{"quantity": "adsorption energy, in eV", "methods_and_checks": ["Plane-wave PAW DFT, with one adsorbate in a periodic slab's cell. A learned potential proposed the poses, r²SCAN+rVV10 relaxed the best, and the other functionals took its lowest structure, which they relaxed again on metals and left as it was elsewhere, so another form may be lower in them. Each value is for the lowest structure found in which the adsorbate stays whole, counted from the clean slab and the free adsorbate, and is negative for binding. A member that reacted in every start, or in effect in its lowest structure, is missing. Reactions weren't searched for and no barrier was calculated, so a member with no remark on a lower product may be only metastable too. Members can also differ in their cell, as each one's coverage shows, and unlike surfaces in their slab's thickness and in how fully they're ended."], "members": [{"member": "TiN(111), with a full layer of NH in the places of the next N", "note": "1.1 per nm²; hydrogen-bonded; its class is unchecked against measurements", "r²SCAN+rVV10": -0.57, "rev-vdW-DF2": -0.49, "vdW-DF2": -0.49}, {"member": "TiN(111), with a full layer of O in the places of the next N", "note": "1.1 per nm²; N bonded to the surface's Ti at 2.13 Å, with 3 Ti–N bonds of the slab opened; its class is unchecked against measurements", "r²SCAN+rVV10": -1.13, "rev-vdW-DF2": -1.02, "vdW-DF2": -1.58}, {"member": "TiN(111), with a full layer of O in the places of the next N, and H on one O in three", "note": "1.1 per nm²; hydrogen-bonded; the search also met a lower product of a reaction, at -1.22 eV in r²SCAN+rVV10; its class is unchecked against measurements", "r²SCAN+rVV10": -1.14, "rev-vdW-DF2": -1.07, "vdW-DF2": -0.94}], "agreement": {"margin": 0.05, "all methods": {"on_each_member's_sign": {"agree": 3, "disagree": 0}, "on_each_pair's_order": {"agree": 2, "disagree": 0, "too_close_to_tell": 1}}, "rev-vdW-DF2 against r²SCAN+rVV10": {"on_each_member's_sign": {"agree": 3, "disagree": 0}, "on_each_pair's_order": {"agree": 2, "disagree": 0, "too_close_to_tell": 1}, "mean_difference": 0.0867, "mean_absolute_difference_as_percent_of_the_mean_size": 9.2, "mean_absolute_difference_in_changes_between_members_as_percent_of_their_mean_size": 7.0}, "vdW-DF2 against r²SCAN+rVV10": {"on_each_member's_sign": {"agree": 3, "disagree": 0}, "on_each_pair's_order": {"agree": 2, "disagree": 0, "too_close_to_tell": 1}, "mean_difference": -0.0567, "mean_absolute_difference_as_percent_of_the_mean_size": 25.7, "mean_absolute_difference_in_changes_between_members_as_percent_of_their_mean_size": 114.0}}}]}